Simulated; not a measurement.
{"formula": "FrK2I3", "space_group": "P-3m1", "property": "orbital make-up of the electronic states", "method": {"name": "r²SCAN+rVV10, with Löwdin's projections of the states", "program": "our DFT code", "known_error": "In our tests on 61 crystals, our DFT code and VASP agreed within 0.05 eV on a centre and 1 point on a share nine times in ten, but another choice of orbitals often changes a share by 10 to 60% of itself, and typically moves a centre by 0.1 eV, or by 0.3 for an early metal's d and 0.7 for a metal's p."}, "notes": ["Our DFT code projects the states on free atoms' orbitals, made orthogonal by Löwdin's method, and our own script averages over energy, so counts and shares are approximate.", "A shell's centre is the mean energy of the middle 80% of its filled states, over all its element's atoms, and its marks are the means around their 10% and 90% points. Its count includes its share of the bonds, so a formally empty shell has one too.", "Energies are from the valence-band top, and states are counted down to −17 eV. A shell may have gaps between its marks, so its centre is a mean and needn't be a level. Weight in a distant band can pull a mark far out, and the centre too.", "The shares of the highest filled and the lowest empty state are means over any states that are degenerate with them. Those within 0.3 eV can differ, since a flatter band nearby can outweigh that state.", "These states are calculated without spin–orbit coupling, which would split I 5p.", "The remaining notes are on the crystal's structure and ground state.", "Nearly all the compounds of Fr from which the hull is built are copies of like elements' compounds, so a missing competing phase is likelier than usual.", "The gap of a halide in r²SCAN+rVV10 is typically 25 to 35% too narrow, by our tests.", "With spin–orbit coupling a gap in r²SCAN+rVV10 is usually too narrow, so it needn't be nearer the real one than the gap without."], "caution": "Some of these results are doubtful; see the notes after them.", "structure": {"cell": {"a": 5.094, "c": 12.808}, "sites": [["Fr", "1a", 0, 0, 0], ["K", "2d", "1/3", "2/3", 0.3475], ["I", "1b", 0, 0, 0.5], ["I", "2d", "1/3", "2/3", 0.8042]], "relaxed_in": "r²SCAN+rVV10", "starting_structure": "a guess, made by putting other elements into another crystal's structure, with its cell estimated from like compounds, by learned potentials and a fit to DFT's volumes"}, "values": {"filled_shells": {"K 3p": {"electrons_per_atom": 6.0, "centre_eV": -12.26, "lower_mark_eV": -12.3, "upper_mark_eV": -12.2}, "I 5p": {"electrons_per_atom": 5.7, "centre_eV": -0.52, "lower_mark_eV": -1.0, "upper_mark_eV": -0.2}}, "shares_within_0.3_eV_of_the_valence_band_top_percent": {"I 5p": 98, "the rest": 2}, "shares_within_0.3_eV_of_the_conduction_band_bottom_percent": {"I 5p": 4, "the rest": 96}, "shares_of_the_highest_filled_state_percent": {"I 5p": 98, "the rest": 2}, "shares_of_the_lowest_empty_state_percent": {"I 5p": 2, "the rest": 98}}, "ground_state": {"method": "r²SCAN+rVV10", "program": "our DFT code", "energy_above_hull_meV_per_atom": 27, "magnetic_order": "none"}, "notes_on_the_results": {"notes": ["The highest energy at which K 3p holds most of the states is −12.19 eV, and the next band begins 1.35 eV above that.", "The rest of the states lies in shells that aren't named, such as most elements' outer s, or in no orbital, as between the atoms. At the conduction-band bottom it is so large that the named shells are a poor description. Most metals' empty p shells aren't projected on, so their neighbours' counts and shares take in part of that weight."]}, "run_times": {"this_property": ["Our DFT code, r²SCAN+rVV10 single point with density of states (6 atoms, 108 k-points, 845-point k-mesh for the density of states): 19 s on 16 vCPUs (Intel Xeon)."]}}